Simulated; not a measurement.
{"formula": "Lu6RuO12", "space_group": "R-3", "property": "magnetocrystalline anisotropy and orbital moments", "method": {"name": "r²SCAN with spin–orbit coupling, by second variation with a local stand-in for r²SCAN's exchange–correlation kernel in the spins' response", "program": "dft", "known_error": "On 20 ferromagnetic metals in our tests, given their measured structures and orders, it had the measured easy direction for 15 and the anisotropy constant within a factor of two for 10, but another order can reverse its sign."}, "notes": ["These values belong to the calculated collinear order, which may well not be the real one, and another order would have others.", "The finest k-mesh has 1,280 points, with 136 empty bands and a smearing of 0.1 eV.", "An element's sites are numbered as they come in the structure.", "The remaining notes are on the crystal's structure and ground state.", "Without a U, r²SCAN can turn an insulating oxide or halide with moments into a metal.", "r²SCAN can give a metal moments that are too large, or that the real one lacks, and can choose the wrong order."], "caution": "The crystal's structure or ground state is in some doubt; see the notes after the results.", "structure": {"cell": {"a": 9.555, "c": 9.088}, "sites": [["Lu", "18f", 0.0435, 0.2567, 0.6452], ["Ru", "3a", 0, 0, 0], ["O", "18f", 0.0326, 0.2217, 0.3992], ["O", "18f", 0.0391, 0.1894, 0.8874]], "relaxed_in": "r²SCAN", "starting_structure": "a guess, made by putting other elements into another crystal's structure, and relaxing or resizing it with learned potentials"}, "values": {"anisotropy_constant_MJ_per_m3": null}, "ground_state": {"method": "r²SCAN", "program": "dft", "energy_above_hull_meV_per_atom": 3, "magnetic_order": "ferromagnetic"}, "notes_on_the_results": {"notes": ["None of the figures below is given as a value, since it is an oxide or a halide that comes out as a metal, which is often false and then spoils the anisotropy.", "Spin–orbit coupling is added to the collinear state by second variation. In r²SCAN the spin moments within atomic spheres are Ru 1.35, O1 −0.04, O2 0.07 μB. The net spin moment gives μ₀M = 0.10 T.", "The easy axis comes out as c. Spins at right angles to it, along a, cost 2.39 meV per magnetic atom more, so K = 1.60 MJ/m³, to within about 0.56 from the k-points and their smearing.", "Orbital moments within atomic spheres, in second variation, with the spins along c and then along a, and positive where parallel to the atom's spin: Ru −0.065 and −0.038; O1 −0.004 and −0.002 μB.", "The remaining notes are on the crystal's structure and ground state.", "The Ru ions lie on a symmetry axis and, by a rough count from the net moment, may have their d level partly filled. Uniform strains that split it led to no clearly lower state, but no run started from a Jahn–Teller distortion that alternates from ion to ion. So r²SCAN could have missed a gap that needs such a distortion, or an order of the orbitals or charges.", "The ground state's Fermi level lies about 0.1 eV below a gap of about 1.1 eV, with 1 hole between them for every 19 atoms.", "The ground state leaves out spin–orbit coupling, which is strong on Ru, and can change or remove the moments, and with them the order and any gap."]}, "run_times": {"this_property": ["r²SCAN single point with force-theorem magnetic anisotropy, 2 runs (19 atoms, 160 k-points, spin-polarised): 62 s and 2.5 min (1,280-point k-mesh for the non-self-consistent bands) on 16 vCPUs (AMD EPYC).", "pymatgen, Ewald sums of magnetic dipoles: 1 s on 4 vCPUs (Intel Xeon).", "Together these used 56 vCPU-minutes."]}}